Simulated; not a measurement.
{"material": "amorphous Si₇₂Mg₂₈ oxynitride with 21% N", "family": "silicate, aluminate and oxynitride glasses", "design": {"Al": 0, "Mg": 28, "Sr": 0, "La": 0, "Y": 0, "Sc": 0, "Ta": 0, "Ti": 0, "nitrogen": 21}, "nominal_atomic_percent": {"Si": 28.16, "Mg": 10.95, "O": 48.1, "N": 12.79}, "method": "One small cell of this glass, which a learned potential quenched from the melt. r²SCAN in the DFT code relaxed the atoms without spin, in a cell whose volume the potential had set, and HSE06 was run on the result. A gap lies between a cell's highest filled and lowest empty levels at Γ, so tail and defect states count. The formation energy is from the elements' crystals and O₂ and N₂ molecules, with no correction. The quench is many orders of magnitude faster than any real melt's, and the glass has no hydrogen or pores, so a deposited film may be denser or lighter. This composition may crystallise, unmix or lose nitrogen when it is really melted.", "check_against_measurements": "None of these values has been checked against measurements.", "atoms_in_the_cell": {"Mg": 9, "N": 10, "O": 38, "Si": 22}, "shows_crystalline_order": false, "formation_energy_ev_per_atom": -2.488, "r2scan_gap_ev": 3.82, "hse06_gap_ev": 4.753, "relaxation": {"converged": true, "steps": 6, "energy_change_ev": -0.102, "largest_force_left_ev_per_angstrom": 0.032}, "structure_from_the_learned_potential": {"cubic_cell_side_angstrom": 10.006, "positions_angstrom": {"Mg": [[4.587, 4.952, 7.561], [2.988, 7.163, 0.597], [1.955, 4.69, 9.178], [9.213, 0.964, 1.151], [4.906, 6.068, 2.953], [4.664, 3.109, 0.26], [1.56, 0.109, 9.739], [0.868, 8.074, 2.51], [5.849, 8.555, 4.692]], "N": [[4.578, 8.924, 8.218], [2.517, 9.696, 4.137], [6.696, 5.108, 3.019], [9.306, 6.052, 2.27], [3.172, 1.947, 5.776], [9.973, 5.318, 9.493], [5.806, 2.603, 1.865], [2.8, 1.1, 8.497], [3.976, 7.676, 3.883], [8.472, 6.284, 4.961]], "O": [[8.057, 5.592, 7.494], [5.489, 4.559, 9.333], [4.97, 9.89, 5.599], [2.984, 3.766, 7.78], [9.415, 9.346, 2.462], [6.028, 6.944, 8.638], [7.228, 0.217, 1.611], [5.054, 0.952, 0.049], [7.465, 0.158, 4.231], [1.072, 1.448, 1.101], [0.75, 3.787, 2.131], [5.222, 1.579, 7.551], [7.974, 2.603, 3.413], [2.609, 8.811, 1.641], [9.581, 9.949, 6.889], [1.044, 7.564, 4.623], [6.639, 7.745, 6.354], [8.395, 2.025, 5.953], [4.84, 6.523, 1.038], [0.515, 5.991, 6.821], [0.888, 5.108, 4.326], [3.336, 6.313, 8.559], [9.552, 0.047, 9.505], [5.934, 2.235, 5.085], [4.901, 9.959, 2.518], [7.278, 9.391, 8.27], [2.079, 8.339, 9.141], [0.646, 1.388, 4.848], [1.895, 6.259, 2.027], [5.83, 5.332, 6.072], [7.218, 7.844, 3.148], [2.814, 3.491, 0.673], [0.794, 2.354, 7.216], [2.784, 7.886, 6.479], [7.468, 6.134, 0.439], [2.579, 2.183, 3.118], [8.214, 3.759, 1.139], [9.263, 7.735, 8.262]], "Si": [[3.159, 7.887, 8.055], [8.931, 9.296, 8.252], [7.21, 6.108, 6.209], [7.912, 6.231, 3.312], [5.736, 0.986, 1.554], [8.808, 5.251, 0.728], [7.88, 9.338, 2.869], [2.46, 2.288, 7.35], [2.235, 1.338, 4.471], [0.797, 5.277, 2.696], [9.474, 6.142, 8.106], [4.376, 0.592, 8.571], [3.572, 9.106, 2.908], [5.932, 5.995, 9.945], [0.185, 6.242, 5.258], [4.817, 1.408, 5.95], [1.868, 2.683, 1.724], [2.629, 8.164, 4.918], [6.133, 8.33, 7.849], [7.427, 1.781, 4.688], [9.866, 1.424, 6.266], [7.087, 3.569, 2.376]]}}, "structure_relaxed_by_dft": {"cubic_cell_side_angstrom": 10.006, "positions_angstrom": {"Mg": [[4.582, 4.962, 7.565], [2.978, 7.18, 0.593], [1.954, 4.673, 9.164], [9.185, 1.038, 1.14], [4.877, 6.054, 2.922], [4.644, 3.078, 0.208], [1.543, 0.149, 9.722], [0.956, 8.183, 2.596], [5.881, 8.538, 4.697]], "N": [[4.572, 8.92, 8.213], [2.51, 9.686, 4.104], [6.68, 5.104, 3.011], [9.281, 6.012, 2.272], [3.165, 1.889, 5.786], [9.979, 5.314, 9.494], [5.795, 2.61, 1.833], [2.822, 1.149, 8.541], [3.985, 7.681, 3.864], [8.467, 6.265, 4.972]], "O": [[8.057, 5.596, 7.512], [5.454, 4.561, 9.333], [4.938, 9.839, 5.575], [2.968, 3.777, 7.749], [9.429, 9.362, 2.462], [6.023, 6.92, 8.617], [7.25, 0.223, 1.604], [5.059, 0.931, 0.047], [7.454, 0.136, 4.227], [1.055, 1.478, 1.107], [0.767, 3.817, 2.151], [5.234, 1.546, 7.526], [7.963, 2.597, 3.407], [2.654, 8.859, 1.611], [9.576, 9.952, 6.9], [1.06, 7.576, 4.654], [6.659, 7.738, 6.364], [8.392, 2.02, 5.944], [4.846, 6.537, 1.029], [0.513, 6.007, 6.843], [0.88, 5.121, 4.337], [3.325, 6.323, 8.58], [9.533, 0.086, 9.507], [5.916, 2.193, 5.06], [4.924, 9.971, 2.533], [7.274, 9.389, 8.282], [2.058, 8.368, 9.125], [0.638, 1.362, 4.84], [1.883, 6.311, 2.06], [5.835, 5.318, 6.075], [7.235, 7.835, 3.153], [2.816, 3.5, 0.685], [0.796, 2.331, 7.215], [2.818, 7.879, 6.481], [7.461, 6.093, 0.415], [2.59, 2.186, 3.112], [8.218, 3.726, 1.138], [9.273, 7.745, 8.3]], "Si": [[3.152, 7.884, 8.069], [8.921, 9.309, 8.262], [7.206, 6.099, 6.232], [7.916, 6.204, 3.317], [5.749, 0.985, 1.542], [8.806, 5.229, 0.723], [7.897, 9.33, 2.86], [2.458, 2.287, 7.345], [2.226, 1.33, 4.46], [0.795, 5.31, 2.713], [9.463, 6.15, 8.123], [4.381, 0.585, 8.566], [3.6, 9.106, 2.897], [5.92, 5.986, 9.931], [0.188, 6.249, 5.28], [4.816, 1.354, 5.937], [1.865, 2.705, 1.732], [2.657, 8.17, 4.928], [6.131, 8.321, 7.856], [7.421, 1.768, 4.682], [9.862, 1.417, 6.262], [7.072, 3.564, 2.371]]}}, "run_times": ["a learned potential's quench at 7 K/ps in LAMMPS, 4 melts to a run, 4 runs (399 to 404 atoms): 4,891 to 6,106 s each on 4 vCPUs (AMD EPYC).", "a learned potential's quench of 6 small cells in LAMMPS (79 atoms): 407 s on 4 vCPUs (AMD EPYC).", "r²SCAN relaxation, 6 runs (77 to 79 atoms): 17 to 69 s each on 16 vCPUs (AMD EPYC, Intel Xeon).", "r²SCAN single point, 6 runs (77 to 79 atoms): 5 to 11 s each on 16 vCPUs (AMD EPYC).", "HSE06 single point, 6 runs (77 to 79 atoms): 11 to 23 s each on 16 vCPUs (AMD EPYC, Intel Xeon)."]}